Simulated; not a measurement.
{"material": "P6₃mc BeO(10-10) on F-43m InP(100)", "family": "junctions of semiconductors and insulators", "design": {"substrate": "InP", "film": "BeO", "fit": 1}, "method": "One abrupt interface between two stoichiometric slabs in vacuum, at 0 K, with the film strained to the substrate. Indices are on the axes of each space group's standard setting. Each crystal was relaxed beforehand in r²SCAN+rVV10 in VASP. The learned potential PET-MAD ranked its faces and endings, and with D3 chose the arrangement, and but for magnetic metals and some other magnets set the film's thinning and inner displacements and each slab's far face, which DFT holds as they are. r²SCAN+rVV10 in our DFT code (PAW, 480 eV, dipole correction) relaxed up to 6 Å on each side of the interface, and the same atoms of each slab alone, for up to three pairs of endings. The values are those of the pair with the highest work of separation less the cost of its two cuts, which is the potential's less what the bare slabs gain in DFT. Band edges are those of the unstrained bulk crystals in HSE06, plus any spin–orbit shift from r²SCAN in VASP, lined up by the atoms' potentials in each slab's middle, and followed to the interface along any field there.", "check_against_measurements": {"summary": "The valence offsets were compared with published measurements on 103 pairs, whatever face was measured, and the conduction offsets on 40, many of them derived from measured gaps. They were 0.91 and 0.93 eV off (root mean square). Half of the valence offsets were within 0.38 eV, but 19 missed by over 1 eV, and the worst by 3.9 eV. Sorted afterwards, those with a face that is said to be made neutral by a partly filled plane, or with a warning of a field, did no better than predicting no change, and those with a gap of over 6 eV were about 1.2 eV off. The work and the dipole are unchecked. About a fifth of the library was added after this comparison: most of its magnets, ordered alloys and semimetals, every crystal of over 24 atoms, and those with Pr, Nd or a noble gas.", "properties": {"valence offset": {"bar": "missed, with a mean error in a change of 0.92 eV, against a bar of 0.35 and 1.76 for predicting no change", "least_change_taken_as_resolved": "0.95 eV"}, "conduction offset": {"bar": "missed, with a mean error in a change of 0.70 eV, against a bar of 0.35 and 1.42 for predicting no change", "least_change_taken_as_resolved": "0.95 eV"}}}, "known_limit": "Our DFT code often warns that a k-mesh, which is shifted off Γ, lacks the crystal's symmetry. For 107 bulk crystals with that warning, the HSE06 gaps were within 0.1 eV of VASP's. Its effect on the slabs is untested.", "warnings": ["Nothing tests how far the two crystals would react in time, or whether this interface could be grown. Other faces, endings or oxygen contents can give very different values."], "caution": "Some of these results are doubtful; see the notes after them.", "substrate": {"formula": "InP", "space_group": "F-43m", "lattice_lengths_A": [5.886, 5.886, 5.886], "face": "(100)", "cells_in_the_ending": 2, "outer_planes_before_relaxing": "In, P₂ at 1.5 Å, In₂ at 2.9 Å", "on_the_relaxed_bare_face": "each element's outermost atom lies at a depth of 0.0 Å for In and 0.3 Å for P", "hse06_gap_eV": 1.38, "r2scan_rvv10_gap_without_spin_orbit_coupling_eV": 1.06, "spin_orbit_coupling_included": true, "bare_ionisation_energy_eV": 5.14, "bare_electron_affinity_eV": 3.76}, "film": {"formula": "BeO", "space_group": "P6_3mc", "lattice_lengths_A": [2.689, 2.689, 4.366], "face": "(10-10)", "cells_in_the_ending": 1, "outer_planes_before_relaxing": "BeO, BeO at 0.8 Å, BeO at 2.3 Å", "on_the_relaxed_bare_face": "each element's outermost atom lies at a depth of 0.0 Å for O and 0.2 Å for Be", "note": "The lattice lengths are the unstrained crystal's, and the bare levels the strained film's.", "hse06_gap_eV": 9.59, "r2scan_rvv10_gap_without_spin_orbit_coupling_eV": 8.51, "spin_orbit_coupling_included": false, "bare_ionisation_energy_eV": 8.45, "bare_electron_affinity_eV": -1.14}, "fit": "6 cells of BeO(10-10) on 4 of InP(100), with [1-210] along [01-1], in 69.3 Å² and 232 atoms; the film is strained by +3.2% and −4.7% in the plane and +0.2% along its normal", "values": {"valence_offset_eV": -3.51, "conduction_offset_eV": 4.7, "work_of_separation_J_per_m2": 0.8, "shortest_distance_across_A": 2.22, "interface_dipole_eV": -0.2, "alignment": "straddling (type I), with the lower conduction edge in InP and the higher valence edge in InP"}, "standard_errors": {}, "definitions": {"valence_offset_eV": "The film's valence edge less the substrate's.", "conduction_offset_eV": "The film's conduction edge less the substrate's.", "work_of_separation_J_per_m2": "The energy to part the interface into two relaxed slabs, with the film still strained.", "shortest_distance_across_A": "The shortest distance between an atom of the substrate and one of the film.", "interface_dipole_eV": "How far joining raises the film's levels against the substrate's, from where a common vacuum level puts them."}, "search": ["the learned potential PET-MAD, with D3's dispersion, relaxed 32 placings of 2 pairs of endings, and has a work of separation of 0.89 J/m² for this one", "InP(100) is made neutral by a partly filled outer plane, and ends, before relaxing and in 2 cells of its face, in In, P₂ at 1.5 Å, In₂ at 2.9 Å", "BeO ends, before relaxing and in one cell of its face, in BeO, BeO at 0.8 Å, BeO at 2.3 Å"], "other_endings": ["in the same DFT with InP ending in P, In₂ at 1.5 Å, P₂ at 2.9 Å, which ranks 0.80 J/m² behind: valence offset −3.57 eV, conduction offset +4.65 eV, dipole −0.60 eV and work of separation 0.33 J/m², with a bare ionisation energy of 5.49 eV for InP and O–P nearest across (its joined cell's furthest atom, of In, moved 1.27 Å; less sure, for states deep in a bare slab's gap, a rearranged joined cell and a rearranged bare slab)"], "bonding": "shortest distance across 2.22 Å (O–In, the film's atom first); contacts within 1.17 times their covalent radii and 0.7 Å of both atoms' shortest: O–In 4.3 per nm² at 2.22–2.40 Å, Be–In 1.4 per nm² at 2.78 Å", "structure": {"cell_A": [[0.0, 8.324, 0.0], [-8.324, 0.0, 0.0], [0.0, 0.0, 51.2]], "symbols": "In P P In In P P In In P P In In P P In In P P In In P P In In P P In In P P In In P P In In P P In In P P In In P P In In P P In In P P In In P P In In P P In Be O Be O Be O Be O Be O Be O Be O Be O Be O Be O Be O Be O Be O Be O Be O Be O Be O Be O Be O Be O Be O Be O Be O Be O Be O Be O Be O Be O Be O Be O Be O Be O Be O Be O Be O Be O Be O Be O Be O Be O Be O Be O Be O Be O Be O Be O Be O Be O Be O Be O Be O Be O Be O Be O Be O Be O Be O Be O Be O Be O Be O Be O Be O Be O Be O Be O Be O Be O Be O Be O Be O Be O Be O Be O Be O Be O Be O Be O Be O Be O Be O Be O Be O Be O", "substrate_atoms": 64, "positions_from_the_learned_potential_A": [[-0.0, 0.0, 6.53], [-8.32, 5.95, 6.74], [-8.32, 2.39, 6.74], [-6.24, 2.08, 8.29], [-2.08, 2.08, 8.29], [-2.09, 4.16, 9.78], [-6.24, 4.16, 9.78], [-0.0, 0.0, 11.24], [0.0, 4.16, 11.24], [-0.0, 6.24, 12.72], [0.0, 2.08, 12.72], [-6.24, 2.08, 14.19], [-2.08, 2.08, 14.19], [-2.08, 4.16, 15.66], [-6.24, 4.16, 15.66], [-0.0, 0.0, 17.13], [0.0, 4.16, 17.13], [-0.0, 6.24, 18.6], [0.0, 2.08, 18.6], [-6.24, 2.08, 20.07], [-2.08, 2.08, 20.07], [-2.08, 4.16, 21.54], [-6.24, 4.16, 21.54], [-0.0, 0.0, 23.02], [0.0, 4.16, 23.02], [-8.31, 6.24, 24.46], [-8.32, 2.08, 24.46], [-6.26, 2.1, 25.98], [-6.25, 6.22, 25.98], [-2.39, 4.17, 27.43], [-6.0, 4.16, 27.48], [-0.04, 4.18, 28.06], [-4.16, 4.17, 6.53], [-4.16, 1.78, 6.74], [-4.16, 6.55, 6.74], [-2.08, 6.24, 8.29], [-6.25, 6.24, 8.29], [-6.25, 8.32, 9.78], [-2.07, 8.32, 9.78], [-4.16, 4.16, 11.24], [-4.16, 0.0, 11.24], [-4.16, 2.08, 12.72], [-4.16, 6.24, 12.72], [-2.08, 6.24, 14.19], [-6.24, 6.24, 14.19], [-6.24, 0.0, 15.66], [-2.08, 0.0, 15.66], [-4.16, 4.16, 17.13], [-4.16, 0.0, 17.13], [-4.16, 2.08, 18.6], [-4.16, 6.24, 18.6], [-2.08, 6.24, 20.07], [-6.24, 6.24, 20.07], [-6.24, 0.0, 21.54], [-2.08, 0.0, 21.54], [-4.16, 4.16, 23.02], [-4.16, 0.0, 23.02], [-4.17, 2.06, 24.48], [-4.17, 6.26, 24.47], [-2.06, 6.22, 25.95], [-2.07, 2.11, 25.95], [-6.52, 0.0, 27.51], [-1.77, 0.01, 27.48], [-4.14, 8.32, 27.84], [-7.89, 1.44, 44.44], [-6.41, 1.44, 44.67], [-5.93, 2.83, 44.03], [-4.32, 2.83, 43.95], [-7.99, 2.83, 42.34], [-6.4, 2.83, 42.36], [-5.93, 1.44, 41.62], [-4.32, 1.44, 41.62], [-8.0, 1.44, 40.05], [-6.4, 1.44, 40.04], [-5.92, 2.83, 39.28], [-4.32, 2.83, 39.29], [-8.0, 2.83, 37.72], [-6.4, 2.83, 37.71], [-5.92, 1.44, 36.94], [-4.32, 1.44, 36.95], [-8.0, 1.44, 35.39], [-6.4, 1.44, 35.37], [-5.92, 2.83, 34.61], [-4.32, 2.83, 34.62], [-8.0, 2.82, 33.07], [-6.4, 2.82, 33.04], [-5.9, 4.21, 32.35], [-4.32, 4.22, 32.31], [-8.01, 1.44, 30.67], [-6.41, 1.47, 30.67], [-5.8, 2.85, 30.16], [-4.31, 2.82, 30.02], [-3.72, 1.44, 44.44], [-2.25, 1.44, 44.67], [-1.77, 2.83, 44.03], [-0.16, 2.83, 43.95], [-3.83, 2.83, 42.34], [-2.24, 2.83, 42.36], [-1.77, 1.44, 41.62], [-0.16, 1.44, 41.62], [-3.84, 1.44, 40.05], [-2.23, 1.44, 40.04], [-1.76, 2.83, 39.28], [-0.15, 2.83, 39.29], [-3.84, 2.83, 37.72], [-2.23, 2.83, 37.71], [-1.76, 1.44, 36.94], [-0.15, 1.44, 36.95], [-3.84, 1.44, 35.39], [-2.23, 1.44, 35.37], [-1.76, 2.83, 34.61], [-0.15, 2.83, 34.62], [-3.85, 2.83, 33.06], [-2.24, 2.82, 33.04], [-1.77, 4.21, 32.35], [-0.16, 4.22, 32.32], [-3.85, 1.46, 30.7], [-2.23, 1.42, 30.67], [-1.72, 2.83, 30.19], [-0.2, 2.88, 29.96], [-7.89, 6.99, 44.44], [-6.41, 6.99, 44.67], [-5.93, 0.05, 44.03], [-4.32, 0.05, 43.95], [-7.99, 0.05, 42.34], [-6.4, 0.05, 42.36], [-5.93, 6.99, 41.62], [-4.32, 6.99, 41.62], [-8.0, 6.99, 40.05], [-6.4, 6.99, 40.04], [-5.92, 0.05, 39.28], [-4.32, 0.05, 39.29], [-8.0, 0.05, 37.72], [-6.4, 0.05, 37.71], [-5.92, 6.99, 36.94], [-4.32, 6.99, 36.95], [-8.0, 6.99, 35.39], [-6.4, 6.99, 35.37], [-5.92, 0.05, 34.61], [-4.32, 0.05, 34.62], [-8.01, 0.05, 33.04], [-6.4, 0.05, 33.03], [-5.91, 1.44, 32.3], [-4.32, 1.43, 32.3], [-8.01, 7.0, 30.67], [-6.41, 6.96, 30.68], [-5.97, 0.05, 30.01], [-4.37, 0.05, 30.0], [-3.72, 6.99, 44.44], [-2.25, 6.99, 44.67], [-1.77, 0.05, 44.03], [-0.16, 0.05, 43.95], [-3.83, 0.05, 42.34], [-2.24, 0.05, 42.36], [-1.77, 6.99, 41.62], [-0.16, 6.99, 41.62], [-3.84, 6.99, 40.05], [-2.23, 6.99, 40.04], [-1.76, 0.05, 39.28], [-0.15, 0.05, 39.29], [-3.84, 0.05, 37.72], [-2.23, 0.05, 37.71], [-1.76, 6.99, 36.94], [-0.15, 6.99, 36.95], [-3.84, 6.99, 35.39], [-2.23, 6.99, 35.37], [-1.76, 0.05, 34.61], [-0.15, 0.05, 34.62], [-3.84, 0.05, 33.06], [-2.23, 0.05, 33.03], [-1.75, 1.43, 32.3], [-0.15, 1.46, 32.29], [-3.85, 6.97, 30.71], [-2.23, 7.0, 30.67], [-1.63, 0.05, 29.98], [-0.12, 0.05, 30.07], [-7.89, 4.22, 44.44], [-6.41, 4.22, 44.67], [-5.93, 5.6, 44.03], [-4.32, 5.6, 43.95], [-7.99, 5.6, 42.34], [-6.4, 5.6, 42.36], [-5.93, 4.22, 41.62], [-4.32, 4.22, 41.62], [-8.0, 4.22, 40.05], [-6.4, 4.22, 40.04], [-5.92, 5.6, 39.28], [-4.32, 5.6, 39.29], [-8.0, 5.6, 37.72], [-6.4, 5.6, 37.71], [-5.92, 4.22, 36.94], [-4.32, 4.22, 36.95], [-8.0, 4.22, 35.39], [-6.4, 4.22, 35.37], [-5.92, 5.6, 34.61], [-4.32, 5.6, 34.62], [-8.0, 5.61, 33.07], [-6.4, 5.61, 33.04], [-5.92, 7.0, 32.3], [-4.32, 7.0, 32.3], [-8.01, 4.22, 30.78], [-6.41, 4.22, 30.74], [-5.8, 5.58, 30.18], [-4.31, 5.61, 30.02], [-3.72, 4.22, 44.44], [-2.25, 4.22, 44.67], [-1.77, 5.6, 44.03], [-0.16, 5.6, 43.95], [-3.83, 5.6, 42.34], [-2.24, 5.6, 42.36], [-1.77, 4.22, 41.62], [-0.16, 4.22, 41.62], [-3.84, 4.22, 40.05], [-2.23, 4.22, 40.04], [-1.76, 5.6, 39.28], [-0.15, 5.6, 39.29], [-3.84, 5.6, 37.72], [-2.23, 5.6, 37.71], [-1.76, 4.22, 36.94], [-0.15, 4.22, 36.95], [-3.84, 4.22, 35.39], [-2.23, 4.22, 35.37], [-1.76, 5.6, 34.61], [-0.15, 5.6, 34.62], [-3.85, 5.6, 33.06], [-2.24, 5.61, 33.04], [-1.75, 7.0, 32.31], [-0.15, 6.97, 32.29], [-3.85, 4.22, 30.67], [-2.25, 4.22, 30.75], [-1.71, 5.6, 30.2], [-0.19, 5.55, 29.95]], "relaxed_positions_A": [[-0.0, 0.0, 6.53], [-8.32, 5.95, 6.74], [-8.32, 2.39, 6.74], [-6.24, 2.08, 8.29], [-2.08, 2.08, 8.29], [-2.09, 4.16, 9.78], [-6.24, 4.16, 9.78], [0.0, 0.0, 11.24], [0.0, 4.16, 11.24], [0.0, 6.24, 12.72], [0.0, 2.08, 12.72], [-6.24, 2.08, 14.19], [-2.08, 2.08, 14.19], [-2.08, 4.16, 15.66], [-6.24, 4.16, 15.66], [0.0, 0.0, 17.13], [0.0, 4.16, 17.13], [0.0, 6.24, 18.6], [0.0, 2.08, 18.6], [-6.24, 2.08, 20.07], [-2.08, 2.08, 20.07], [-2.08, 4.16, 21.54], [-6.24, 4.16, 21.54], [0.0, 0.0, 23.02], [0.0, 4.16, 23.02], [-8.32, 6.24, 24.48], [-8.32, 2.09, 24.48], [-6.26, 2.1, 25.98], [-6.26, 6.23, 25.98], [-2.4, 4.16, 27.5], [-5.96, 4.16, 27.51], [-0.02, 4.18, 28.02], [-4.16, 4.17, 6.53], [-4.16, 1.78, 6.74], [-4.16, 6.55, 6.74], [-2.08, 6.24, 8.29], [-6.25, 6.24, 8.29], [-6.25, 8.32, 9.78], [-2.07, 8.32, 9.78], [-4.16, 4.16, 11.24], [-4.16, 0.0, 11.24], [-4.16, 2.08, 12.72], [-4.16, 6.24, 12.72], [-2.08, 6.24, 14.19], [-6.24, 6.24, 14.19], [-6.24, 0.0, 15.66], [-2.08, 0.0, 15.66], [-4.16, 4.16, 17.13], [-4.16, 0.0, 17.13], [-4.16, 2.08, 18.6], [-4.16, 6.24, 18.6], [-2.08, 6.24, 20.07], [-6.24, 6.24, 20.07], [-6.24, 0.0, 21.54], [-2.08, 0.0, 21.54], [-4.16, 4.16, 23.02], [-4.16, 0.0, 23.02], [-4.17, 2.07, 24.5], [-4.17, 6.26, 24.5], [-2.07, 6.21, 25.97], [-2.07, 2.12, 25.97], [-6.55, 0.0, 27.53], [-1.76, 0.01, 27.5], [-4.14, 8.33, 27.81], [-7.88, 1.44, 44.47], [-6.41, 1.44, 44.7], [-5.93, 2.83, 44.06], [-4.32, 2.83, 43.98], [-7.99, 2.82, 42.36], [-6.4, 2.82, 42.39], [-5.93, 1.44, 41.65], [-4.32, 1.44, 41.65], [-8.0, 1.44, 40.08], [-6.39, 1.44, 40.07], [-5.92, 2.82, 39.3], [-4.31, 2.82, 39.32], [-8.0, 2.82, 37.75], [-6.39, 2.82, 37.74], [-5.92, 1.44, 36.97], [-4.31, 1.44, 36.98], [-8.0, 1.44, 35.41], [-6.39, 1.44, 35.4], [-5.92, 2.82, 34.64], [-4.31, 2.82, 34.65], [-8.0, 2.82, 33.09], [-6.39, 2.82, 33.07], [-5.9, 4.21, 32.35], [-4.31, 4.21, 32.34], [-8.01, 1.43, 30.68], [-6.4, 1.47, 30.7], [-5.8, 2.85, 30.15], [-4.31, 2.81, 30.05], [-3.72, 1.44, 44.47], [-2.25, 1.44, 44.7], [-1.77, 2.83, 44.06], [-0.15, 2.83, 43.98], [-3.83, 2.82, 42.36], [-2.24, 2.82, 42.39], [-1.77, 1.44, 41.65], [-0.16, 1.44, 41.65], [-3.84, 1.44, 40.08], [-2.23, 1.44, 40.07], [-1.76, 2.82, 39.3], [-0.15, 2.82, 39.32], [-3.84, 2.82, 37.75], [-2.23, 2.82, 37.74], [-1.76, 1.44, 36.97], [-0.15, 1.44, 36.98], [-3.84, 1.44, 35.41], [-2.23, 1.44, 35.4], [-1.76, 2.82, 34.64], [-0.15, 2.82, 34.65], [-3.84, 2.82, 33.07], [-2.23, 2.81, 33.07], [-1.76, 4.21, 32.36], [-0.16, 4.21, 32.34], [-3.85, 1.45, 30.71], [-2.23, 1.43, 30.69], [-1.72, 2.84, 30.17], [-0.19, 2.87, 29.98], [-7.88, 6.99, 44.47], [-6.41, 6.99, 44.7], [-5.93, 0.05, 44.06], [-4.32, 0.05, 43.98], [-7.99, 0.05, 42.36], [-6.4, 0.05, 42.39], [-5.93, 6.99, 41.65], [-4.32, 6.99, 41.65], [-8.0, 6.99, 40.08], [-6.39, 6.99, 40.07], [-5.92, 0.05, 39.3], [-4.31, 0.05, 39.32], [-8.0, 0.05, 37.75], [-6.39, 0.05, 37.74], [-5.92, 6.99, 36.97], [-4.31, 6.99, 36.98], [-8.0, 6.99, 35.41], [-6.39, 6.99, 35.4], [-5.92, 0.05, 34.64], [-4.31, 0.05, 34.65], [-8.01, 0.05, 33.06], [-6.4, 0.05, 33.06], [-5.91, 1.43, 32.31], [-4.31, 1.43, 32.32], [-8.01, 6.99, 30.68], [-6.4, 6.96, 30.7], [-5.96, 0.05, 30.02], [-4.36, 0.05, 30.02], [-3.72, 6.99, 44.47], [-2.25, 6.99, 44.7], [-1.77, 0.05, 44.06], [-0.15, 0.05, 43.98], [-3.83, 0.05, 42.36], [-2.24, 0.05, 42.39], [-1.77, 6.99, 41.65], [-0.16, 6.99, 41.65], [-3.84, 6.99, 40.08], [-2.23, 6.99, 40.07], [-1.76, 0.05, 39.3], [-0.15, 0.05, 39.32], [-3.84, 0.05, 37.75], [-2.23, 0.05, 37.74], [-1.76, 6.99, 36.97], [-0.15, 6.99, 36.98], [-3.84, 6.99, 35.41], [-2.23, 6.99, 35.4], [-1.76, 0.05, 34.64], [-0.15, 0.05, 34.65], [-3.84, 0.05, 33.08], [-2.23, 0.05, 33.06], [-1.75, 1.42, 32.31], [-0.15, 1.46, 32.32], [-3.85, 6.97, 30.71], [-2.23, 6.99, 30.69], [-1.63, 0.05, 29.98], [-0.12, 0.05, 30.1], [-7.88, 4.21, 44.47], [-6.41, 4.21, 44.7], [-5.93, 5.6, 44.06], [-4.32, 5.6, 43.98], [-7.99, 5.6, 42.36], [-6.4, 5.6, 42.39], [-5.93, 4.21, 41.65], [-4.32, 4.21, 41.65], [-8.0, 4.21, 40.08], [-6.39, 4.21, 40.07], [-5.92, 5.6, 39.3], [-4.31, 5.6, 39.32], [-8.0, 5.6, 37.75], [-6.39, 5.6, 37.74], [-5.92, 4.21, 36.97], [-4.31, 4.21, 36.98], [-8.0, 4.21, 35.41], [-6.39, 4.21, 35.4], [-5.92, 5.6, 34.64], [-4.31, 5.6, 34.65], [-8.0, 5.61, 33.09], [-6.39, 5.6, 33.07], [-5.91, 6.99, 32.31], [-4.31, 6.99, 32.32], [-8.01, 4.21, 30.78], [-6.4, 4.21, 30.77], [-5.8, 5.58, 30.17], [-4.31, 5.61, 30.04], [-3.72, 4.21, 44.47], [-2.25, 4.21, 44.7], [-1.77, 5.6, 44.06], [-0.15, 5.6, 43.98], [-3.83, 5.6, 42.36], [-2.24, 5.6, 42.39], [-1.77, 4.21, 41.65], [-0.16, 4.21, 41.65], [-3.84, 4.21, 40.08], [-2.23, 4.21, 40.07], [-1.76, 5.6, 39.3], [-0.15, 5.6, 39.32], [-3.84, 5.6, 37.75], [-2.23, 5.6, 37.74], [-1.76, 4.21, 36.97], [-0.15, 4.21, 36.98], [-3.84, 4.21, 35.41], [-2.23, 4.21, 35.4], [-1.76, 5.6, 34.64], [-0.15, 5.6, 34.65], [-3.84, 5.6, 33.07], [-2.23, 5.61, 33.07], [-1.75, 7.0, 32.31], [-0.15, 6.96, 32.32], [-3.85, 4.21, 30.67], [-2.24, 4.21, 30.78], [-1.71, 5.59, 30.18], [-0.19, 5.55, 29.97]], "largest_force_eV_per_A": 0.02}, "notes_on_the_results": {"warnings": ["InP's bare levels, and so the dipole, are those of its partly filled plane, and may be far from a real surface's. So may the line-up, where the crystals hardly bond."]}, "run_times": ["structure search with the learned potential PET-MAD and D3 (232 atoms): 642 s on 16 vCPUs (AMD EPYC).", "r²SCAN+rVV10 potentials and edges of a bulk crystal in our DFT code, 2 runs (2 to 4 atoms): 3 to 13 s each on 16 vCPUs (AMD EPYC, Intel Xeon).", "HSE06 band edges of a bulk crystal in our DFT code, 2 runs (2 to 4 atoms): 4 to 19 s each on 16 vCPUs (AMD EPYC, Intel Xeon).", "r²SCAN+rVV10 relaxation of a slab in our DFT code, 5 runs (64 to 232 atoms): 33 to 448 s each on 16 vCPUs (AMD EPYC).", "r²SCAN+rVV10 single point of a slab in our DFT code, 5 runs (64 to 232 atoms): 47 to 305 s each on 16 vCPUs (AMD EPYC, Intel Xeon)."]}